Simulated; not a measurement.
{"property": "nucleation of a metal on a surface: a small cluster, flat against heaped", "metal": "Cu", "atoms": 6, "substrate": "θ-TaN(0001), with a full layer of NH in the places of the next N", "series": ["Cu clusters on θ-TaN(0001), with a full layer of NH in the places of the next N, by the number of atoms", "Clusters of 6 atoms on θ-TaN(0001), with a full layer of NH in the places of the next N, by the metal", "Clusters of 6 Cu atoms, by the substrate"], "slab": "The slab was cut from the bulk crystal, with 7 atomic layers, and Ta outermost on both sides before its top was covered. The lowest 3 are held at the bulk's places. Its cell has 108 atoms. θ-TaN has the structure of WC, and isn't the usual hexagonal phase, ε. Barrier films are mostly cubic or amorphous. The full, ordered layer is an idealised ending.", "method": "Plane-wave PAW DFT, with a dipole correction, a 3×3 k-mesh and 0.15 eV of Gaussian smearing, from which the energies are extrapolated to none. PBEsol (cutoff 510 eV) chose the structures. r²SCAN+rVV10 (510 eV) and RPBE (510 eV) relaxed those again wherever they give a value, with no wider search. All are on r²SCAN+rVV10's lattice. In the DFT code each final energy had a search for lower electronic states with collinear spins, which doesn't try every magnetic order. There is no spin–orbit, zero-point or thermal term, and no vibrations were calculated. The free atom is in each method's lowest state, which needn't be the real atom's.", "search": "The learned potentials PET-MAD-S v1.6.0 and PET-OMat-S v1.0.0 (with D3) and a third one relaxed 578 random, grown and altered starts, some of them as deep as the lone adatom, and any that split or came within 4.3 Å of its periodic image was dropped. PBEsol at 450 eV on a 2×2 k-mesh shifted off Γ began to relax 34 of their low structures, and went on with 11, of which 4 had the full settings. A potential also chose some of the relaxations' steps, but every structure here ends on DFT's own forces (at most 0.06 eV/Å, or 0.08 in the other relaxed methods).", "definitions": "A cluster is heaped if an atom sits on top of others, or stands over 1.2 Å above one and clearly further from the slab, so an upright one counts. Any other is called flat, and can be tilted, puckered or even three-dimensional. Either may be a saddle. One under which a bond of the slab has parted counts apart, as reacted. Reactions, alloying and defects weren't searched for. But for their difference, the energies are of the lower of flat and heaped, and a positive binding is a gain.", "known_errors": "This method missed our own marks against measurements. In r²SCAN+rVV10, dimers' binding on metals had a median error of 47% (0.09 eV; always guessing the measured median gives 34%), too strong in 6 of 14, with the right sign in 10 of 11 changes over 0.1 eV. Lone atoms' binding, nearly all on metals, had a median error of 26% (0.53 eV; always guessing the measured median gives 15%), too strong in 21 of 26, with the right sign in 48 of 62 changes over 0.1 eV. Whether the flat cluster of six is the lower gave the observed wetting in 50 of 59 pairs, and wrongly said 'wets' in 9 and 'does not wet' in 0, while guessing that metals alone are wetted gets 50. No nitride, silica or passivated face was among these. A search of twice the effort from another seed, on 25 random pairs of this sort, ended over 0.1 eV lower for 8 of 129 structures and as much higher for 1 (by at most 1.2 eV, or 11% of that one's binding against free atoms). It found 6 forms that the first hadn't, and missed 3. With a denser mesh (and a metal one layer thicker) or a wider sheet, the binding per atom of 12 clusters of four against free atoms moved by at most 0.09 eV (2%). Heaped less flat moved by at most 0.11 eV (10% of its mean size), but for one case whose new search missed the lowest heap, by 2.0 eV.", "doubts": ["Some of these results are doubtful; see the notes after them."], "energies_eV": {"heaped less flat, for the whole cluster (positive if flat is lower)": {"PBEsol": -1.56, "RPBE": 0.17}, "binding per atom, against lone adatoms": {"PBEsol": 0.52, "r²SCAN+rVV10": 0.59, "RPBE": 0.88}, "binding of the last atom, against a lone adatom": {"PBEsol": 0.92, "r²SCAN+rVV10": 1.02}, "energy per atom over the bulk metal": {"PBEsol": 1.54, "r²SCAN+rVV10": 1.56, "RPBE": 1.33}, "binding per atom, against free atoms": {"PBEsol": 2.54, "r²SCAN+rVV10": 2.58, "RPBE": 1.71}, "binding against two clusters, of 4 and 2 atoms": {"PBEsol": 1.47, "r²SCAN+rVV10": 1.52, "RPBE": 1.94}, "binding against two clusters, of 3 and 3 atoms": {"PBEsol": 1.0, "r²SCAN+rVV10": 0.99}}, "agreement_on_the_sign": {"heaped less flat, for the whole cluster (positive if flat is lower)": "the methods disagree", "binding per atom, against lone adatoms": "all 3 methods agree"}, "changes_of_form": ["In r²SCAN+rVV10 the flat cluster became heaped."], "reacted_over_the_lowest_intact_in_PBEsol_eV": -2.15, "structures_in_PBEsol": {"surface_cell_ang": [[10.15, 0.0], [-5.07, 8.79]], "flat": {"shape": "planar", "raised_atoms": 0, "distances_between_neighbours_ang": [2.31, 2.31, 2.31, 2.31, 2.31, 2.31, 2.36, 2.36, 2.36], "each_atom's_nearest_in_the_slab_ang": ["H 2.24, H 2.24", "H 2.44, H 2.70, H 2.70", "H 2.44, H 2.71, H 2.71", "H 2.44, H 2.70, H 2.70", "H 2.24, H 2.24", "H 2.24, H 2.24"], "heights_over_the_clean_slab's_highest_atom_but_H_ang": [2.74, 3.05, 3.05, 3.05, 2.74, 2.74], "largest_move_of_a_slab_atom_but_H_ang": 0.02, "bader_charge_e": 0.02, "atoms'_Hirshfeld_moments_muB": [0.0, 0.0, 0.0, 0.0, 0.0, 0.0], "moment_of_the_cell_muB": 0.0, "work_function_eV": 4.02, "binding_within_the_cluster_lifted_off_and_frozen_eV": 12.78, "binding_of_that_frozen_cluster_to_the_slab_eV": 0.89, "distance_to_its_periodic_image_ang": 6.2, "atoms_from_its_middle_ang": ["Cu 2.64 0.00 -0.15", "Cu 0.68 -1.18 0.15", "Cu 0.68 1.18 0.16", "Cu -1.36 0.00 0.15", "Cu -1.32 2.29 -0.16", "Cu -1.32 -2.29 -0.15"], "nearest_slab_atoms_ang": ["H -2.48 1.42 -1.86", "H 2.47 1.44 -1.86", "H 0.01 -2.85 -1.86", "H 2.47 -1.44 -1.86", "H 0.01 2.86 -1.86", "H -2.48 -1.41 -1.86", "H 0.00 0.00 -1.87", "H 5.10 0.00 -1.86", "H -2.55 -4.42 -1.87", "H -2.55 4.42 -1.86", "N -2.54 1.46 -2.90", "N 2.54 1.47 -2.90", "N 0.00 2.93 -2.90", "N 2.54 -1.46 -2.90", "N 0.00 -2.93 -2.90", "N -2.54 -1.46 -2.90", "N 0.00 0.00 -2.91"]}, "heaped": {"shape": "three-dimensional", "raised_atoms": 2, "distances_between_neighbours_ang": [2.33, 2.33, 2.35, 2.36, 2.36, 2.38, 2.44, 2.47, 2.49, 2.53, 2.58, 2.68], "each_atom's_nearest_in_the_slab_ang": ["N 2.04, N 2.08, H 2.17, H 2.27", "H 2.07, N 2.08, H 2.13, H 2.21, N 2.34, N 2.37", "H 2.03", "H 2.76", "H 2.86", "N 2.02, H 2.09, H 2.17, N 2.18, H 2.25"], "heights_over_the_clean_slab's_highest_atom_but_H_ang": [1.49, 1.53, 2.82, 3.39, 3.42, 1.52], "largest_move_of_a_slab_atom_but_H_ang": 0.11, "bader_charge_e": 0.75, "atoms'_Hirshfeld_moments_muB": [0.0, 0.0, 0.0, 0.0, 0.0, 0.0], "moment_of_the_cell_muB": 0.0, "work_function_eV": 3.72, "binding_within_the_cluster_lifted_off_and_frozen_eV": 12.29, "binding_of_that_frozen_cluster_to_the_slab_eV": 2.95, "distance_to_its_periodic_image_ang": 6.1, "atoms_from_its_middle_ang": ["Cu 0.81 0.53 -0.87", "Cu -1.56 1.40 -0.83", "Cu -0.96 -0.61 0.46", "Cu 1.30 -0.77 1.03", "Cu -0.15 1.49 1.05", "Cu 0.55 -2.04 -0.84"], "nearest_slab_atoms_ang": ["N -0.54 -2.97 -2.26", "H -1.02 -0.61 -1.57", "N 2.03 1.41 -2.26", "H -3.56 1.30 -1.36", "N -3.06 1.38 -2.27", "N -0.53 -0.07 -2.34", "H 2.49 -1.45 -1.36", "H -0.32 3.06 -1.33", "H 2.58 1.66 -1.42", "H -1.04 -3.38 -1.46", "N 2.08 -1.56 -2.31", "N -0.50 2.90 -2.33", "Ta -1.35 1.40 -3.58", "Ta 1.20 -0.09 -3.57", "H -3.00 -1.54 -1.33", "Ta 1.18 -3.02 -3.54", "H 2.09 -4.53 -1.32", "N 2.05 -4.49 -2.34"]}, "reacted": {"shape": "three-dimensional", "distances_between_neighbours_ang": [2.29, 2.29, 2.35, 2.35, 2.41, 2.5, 2.5, 2.51, 2.51, 2.51, 3.25, 3.27], "each_atom's_nearest_in_the_slab_ang": ["N 1.98, N 1.99", "H 1.66, H 1.69", "H 1.75, N 1.81", "H 1.66, H 1.70", "H 1.59, N 1.87", "H 1.59, N 1.87"], "heights_over_the_clean_slab's_highest_atom_but_H_ang": [1.35, 3.25, 1.77, 3.27, 1.51, 1.5], "slab_bonds_parted": {"H–N": 3}, "largest_move_of_a_slab_atom_but_H_ang": 0.08, "bader_charge_e": 2.11, "atoms'_Hirshfeld_moments_muB": [0.0, 0.0, 0.0, 0.0, 0.0, 0.0], "moment_of_the_cell_muB": 0.0, "work_function_eV": 3.77, "distance_to_its_periodic_image_ang": 6.3, "atoms_from_its_middle_ang": ["Cu -0.45 0.77 -0.76", "Cu 1.14 0.44 1.15", "Cu 0.78 -1.36 -0.34", "Cu -0.94 -0.78 1.16", "Cu -2.40 -0.78 -0.60", "Cu 1.87 1.71 -0.61"], "nearest_slab_atoms_ang": ["H 2.36 1.55 0.90", "H -2.50 -1.30 0.90", "H 0.69 -1.18 1.41", "N 0.82 -1.46 -2.15", "N -1.76 0.11 -2.11", "N 0.76 1.56 -2.11", "H 3.55 3.16 -1.06", "H -4.52 -1.50 -1.06", "H -1.71 -3.02 -1.07", "H 3.43 -0.04 -1.07", "N 3.33 3.01 -2.05", "N -4.31 -1.40 -2.06", "H -1.77 3.04 -1.09", "N -1.75 -2.91 -2.09", "N 3.37 0.04 -2.09", "Ta -0.05 0.05 -3.36", "Ta 2.48 1.51 -3.31", "Ta -2.58 -1.41 -3.31", "N -1.77 3.03 -2.11", "H 0.77 4.46 -1.09", "H -4.28 1.54 -1.09", "H 3.31 -2.89 -1.09", "H 0.82 -4.33 -1.09", "N 0.78 4.46 -2.11", "N -4.29 1.54 -2.11"]}}, "lone_adatom": {"binding_against_the_free_atom_eV": {"PBEsol": 2.02, "r²SCAN+rVV10": 1.99, "RPBE": 0.83}, "in_PBEsol": {"each_atom's_nearest_in_the_slab_ang": ["N 1.94, N 1.94, N 1.94"], "heights_over_the_clean_slab's_highest_atom_but_H_ang": [0.91], "largest_move_of_a_slab_atom_but_H_ang": 0.13, "bader_charge_e": 0.52, "atoms'_Hirshfeld_moments_muB": [0.0], "moment_of_the_cell_muB": 0.0, "work_function_eV": 2.74}}, "free_atom's_unpaired_electrons": {"PBEsol": 1.0, "r²SCAN+rVV10": 1.0, "RPBE": 1.0}, "bulk_metal_cohesive_energy_eV": {"PBEsol": 4.08, "r²SCAN+rVV10": 4.14, "RPBE": 3.04}, "clean_slab_in_PBEsol": {"work_function_eV": 2.85}, "other_runs": "Those of the lone adatom, the clean slab and the other references are in this pair's record of two atoms, and each smaller cluster's in its own.", "notes_on_the_results": {"doubts": ["The flat cluster rests on top of the surface's caps, 1.3 Å higher than the foot of the heaped one, which reaches between them, so heaped less flat isn't a preference of shape. Starts at the lone adatom's depth left no lower intact flat one, though a flat one between them may have been missed.", "The lone adatom is only metastable. A separate search found one that stretches or opens a bond of the surface, and is more strongly bound by 0.34 eV in RPBE (29% of its binding).", "No energy in RPBE is given that would use PBEsol's flat cluster of 3. ", "No energy in RPBE is given that would use PBEsol's flat cluster of 5. ", "With 3, 4, 5 and 6 Cu a reacted structure lies lower in PBEsol, so the intact ones that the energies use are only metastable.", "The program questioned the state or energy of the lone adatom in r²SCAN+rVV10 (lower_energy_magnetic_state, unconfirmed_state), the flat cluster of 5 in r²SCAN+rVV10 (unconfirmed_state), the heaped cluster of 5 in r²SCAN+rVV10 (lower_energy_magnetic_state, unconfirmed_state), the heaped cluster in r²SCAN+rVV10 (unconfirmed_state) and the clean slab in r²SCAN+rVV10 (lower_energy_magnetic_state).", "The clean slab is magnetic in r²SCAN+rVV10, which may be an artefact, and the energies there include whatever of that magnetism the metal quenches."]}, "run_times": ["relaxations with a learned potential, and not DFT, 4 runs (114 atoms): 2 to 33 s each on one shared H100.", "search for a cluster's structures on the learned potential PET-MAD-S v1.6.0 (114 atoms): 1,132 s on 8 vCPUs (AMD EPYC).", "search for a cluster's structures on the learned potential PET-OMat-S v1.0.0 (114 atoms): 872 s on 8 vCPUs (AMD EPYC).", "PBEsol points of a first look at a cluster, in the DFT code, 4 runs (114 atoms): 137 to 163 s each on 8 vCPUs (AMD EPYC).", "PBEsol points of a first look at a cluster (first steps chosen on PET-OMat-S v1.0.0, corrected to them), in the DFT code, 12 runs (114 atoms): 116 to 353 s each on 8 vCPUs (AMD EPYC, Intel Xeon).", "PBEsol points of a first look at a cluster (first steps chosen on PET-MAD-S v1.6.0, corrected to them), in the DFT code, 8 runs (114 atoms): 115 to 342 s each on 8 vCPUs (AMD EPYC, Intel Xeon).", "PBEsol points that relax a cluster (first steps chosen on PET-OMat-S v1.0.0, corrected to them), in the DFT code, 3 runs (114 atoms): 261 to 498 s each on 8 vCPUs (AMD EPYC).", "PBEsol points that relax a cluster (first steps chosen on PET-MAD-S v1.6.0, corrected to them), in the DFT code, 2 runs (114 atoms): 160 to 423 s each on 8 vCPUs (AMD EPYC).", "PBEsol points that relax a cluster, with the search for lower states (first steps chosen on PET-MAD-S v1.6.0, corrected to them), in the DFT code, 2 runs (114 atoms): 483 to 715 s each on 32 vCPUs (AMD EPYC, Intel Xeon).", "PBEsol points that relax a cluster, with the search for lower states (first steps chosen on PET-OMat-S v1.0.0, corrected to them), in the DFT code (114 atoms): 480 s on 32 vCPUs (AMD EPYC).", "search for a cluster's structures at the lone adatom's depth, on the learned potential PET-MAD-S v1.6.0, 2 runs (114 atoms): 215 to 483 s each on 16 vCPUs (AMD EPYC).", "search for a cluster's structures at the lone adatom's depth, on the learned potential PET-OMat-S v1.0.0, 2 runs (114 atoms): 138 to 214 s each on 16 vCPUs (AMD EPYC).", "PBEsol points of a first look at a cluster (first steps chosen on PET-MAD-S v1.6.0, corrected to them), in the DFT code, 5 runs (114 atoms): 21 to 32 s each on one H100.", "PBEsol points of a first look at a cluster (first steps chosen on PET-OMat-S v1.0.0, corrected to them), in the DFT code, 5 runs (114 atoms): 17 to 27 s each on one H100.", "PBEsol points that relax a cluster (first steps chosen on PET-OMat-S v1.0.0, corrected to them), in the DFT code, 2 runs (114 atoms): 26 to 35 s each on one H100.", "PBEsol points that relax a cluster (first steps chosen on PET-MAD-S v1.6.0, corrected to them), in the DFT code (114 atoms): 44 s on one H100.", "PBEsol points that relax a cluster, with the search for lower states (first steps chosen on PET-MAD-S v1.6.0, corrected to them), in the DFT code (114 atoms): 59 s on one H100.", "r²SCAN+rVV10 points that relax a cluster, with the search for lower states (first steps chosen on PET-MAD-S v1.6.0, corrected to them), in the DFT code, 2 runs (114 atoms): 3,785 to 4,903 s each on 32 vCPUs (Intel Xeon).", "RPBE points that relax a cluster, with the search for lower states (first steps chosen on PET-MAD-S v1.6.0, corrected to them), in the DFT code, 2 runs (114 atoms): 608 to 992 s each on 32 vCPUs (AMD EPYC).", "PBEsol single points of a cluster lifted off its slab, with the search for lower states, in the DFT code, 2 runs (6 atoms): 22 to 45 s each on 8 vCPUs (AMD EPYC)."]}